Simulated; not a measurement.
{"material": "C2/c Y₂GeO₅(20-1) on P2₁/c La₂SiO₅(010)", "family": "junctions of semiconductors and insulators", "design": {"substrate": "La2SiO5", "film": "Y2GeO5", "fit": 1}, "method": "One abrupt interface between two stoichiometric slabs in vacuum, at 0 K, with the film strained to the substrate. Indices are on the axes of each space group's standard setting. Each crystal was relaxed beforehand in r²SCAN+rVV10 in VASP. The learned potential PET-MAD ranked its faces and endings, and with D3 chose the arrangement, and but for magnetic metals and some other magnets set the film's thinning and inner displacements and each slab's far face, which DFT holds as they are. r²SCAN+rVV10 in our DFT code (PAW, 480 eV, dipole correction) relaxed up to 6 Å on each side of the interface, and the same atoms of each slab alone, for up to three pairs of endings. The values are those of the pair with the highest work of separation less the cost of its two cuts, which is the potential's less what the bare slabs gain in DFT. Band edges are those of the unstrained bulk crystals in HSE06, plus any spin–orbit shift from r²SCAN in VASP, lined up by the atoms' potentials in each slab's middle, and followed to the interface along any field there.", "check_against_measurements": {"summary": "The valence offsets were compared with published measurements on 103 pairs, whatever face was measured, and the conduction offsets on 40, many of them derived from measured gaps. They were 0.91 and 0.93 eV off (root mean square). Half of the valence offsets were within 0.38 eV, but 19 missed by over 1 eV, and the worst by 3.9 eV. Sorted afterwards, those with a face that is said to be made neutral by a partly filled plane, or with a warning of a field, did no better than predicting no change, and those with a gap of over 6 eV were about 1.2 eV off. The work and the dipole are unchecked. About a fifth of the library was added after this comparison: most of its magnets, ordered alloys and semimetals, every crystal of over 24 atoms, and those with Pr, Nd or a noble gas.", "properties": {"valence offset": {"bar": "missed, with a mean error in a change of 0.92 eV, against a bar of 0.35 and 1.76 for predicting no change", "least_change_taken_as_resolved": "0.95 eV"}, "conduction offset": {"bar": "missed, with a mean error in a change of 0.70 eV, against a bar of 0.35 and 1.42 for predicting no change", "least_change_taken_as_resolved": "0.95 eV"}}}, "known_limit": "Our DFT code often warns that a k-mesh, which is shifted off Γ, lacks the crystal's symmetry. For 107 bulk crystals with that warning, the HSE06 gaps were within 0.1 eV of VASP's. Its effect on the slabs is untested.", "warnings": ["Only those faces of La₂SiO₅ that have small cells were tried, so it may have one of lower energy.", "Only those faces of Y₂GeO₅ that have small cells were tried, so it may have one of lower energy.", "Nothing tests how far the two crystals would react in time, or whether this interface could be grown. Other faces, endings or oxygen contents can give very different values."], "substrate": {"formula": "La2SiO5", "space_group": "P2_1/c", "lattice_lengths_A": [9.279, 7.502, 7.012], "face": "(010)", "cells_in_the_ending": 1, "outer_planes_before_relaxing": "O, La₂O₂ at 0.8 Å, SiO at 1.3 Å, O at 1.6 Å", "on_the_relaxed_bare_face": "each element's outermost atom lies at a depth of 0.0 Å for O, 0.9 Å for La and 1.2 Å for Si", "hse06_gap_eV": 6.24, "r2scan_rvv10_gap_without_spin_orbit_coupling_eV": 5.07, "spin_orbit_coupling_included": true, "bare_ionisation_energy_eV": 6.88, "bare_electron_affinity_eV": 0.64}, "film": {"formula": "Y2GeO5", "space_group": "C2/c", "lattice_lengths_A": [14.874, 6.804, 10.409], "face": "(20-1)", "cells_in_the_ending": 1, "outer_planes_before_relaxing": "O, YO at 1.2 Å, YGeO at 1.5 Å, O₂ at 1.8 Å", "on_the_relaxed_bare_face": "each element's outermost atom lies at a depth of 0.0 Å for O, 1.1 Å for Y and 1.2 Å for Ge", "note": "The lattice lengths are the unstrained crystal's, and the bare levels the strained film's.", "hse06_gap_eV": 5.86, "r2scan_rvv10_gap_without_spin_orbit_coupling_eV": 4.73, "spin_orbit_coupling_included": true, "bare_ionisation_energy_eV": 7.48, "bare_electron_affinity_eV": 1.62}, "fit": "1 cell of Y₂GeO₅(20-1) on 1 of La₂SiO₅(010), with [010] along [001], in 61.7 Å² and 160 atoms; the film is strained by +4.4% and −4.0% in the plane and +0.0% along its normal", "values": {"valence_offset_eV": -0.25, "conduction_offset_eV": -0.63, "work_of_separation_J_per_m2": 1.9, "shortest_distance_across_A": 2.24, "interface_dipole_eV": 0.35, "alignment": "staggered (type II), with the lower conduction edge in Y₂GeO₅ and the higher valence edge in La₂SiO₅"}, "standard_errors": {}, "definitions": {"valence_offset_eV": "The film's valence edge less the substrate's.", "conduction_offset_eV": "The film's conduction edge less the substrate's.", "work_of_separation_J_per_m2": "The energy to part the interface into two relaxed slabs, with the film still strained.", "shortest_distance_across_A": "The shortest distance between an atom of the substrate and one of the film.", "interface_dipole_eV": "How far joining raises the film's levels against the substrate's, from where a common vacuum level puts them."}, "search": ["the learned potential PET-MAD, with D3's dispersion, relaxed 32 placings, and has a work of separation of 1.94 J/m² for this one", "La₂SiO₅ ends, before relaxing and in one cell of its face, in O, La₂O₂ at 0.8 Å, SiO at 1.3 Å, O at 1.6 Å", "Y₂GeO₅ ends, before relaxing and in one cell of its face, in O, YO at 1.2 Å, YGeO at 1.5 Å, O₂ at 1.8 Å"], "other_endings": [], "bonding": "shortest distance across 2.24 Å (Y–O, the film's atom first); contacts within 1.17 times their covalent radii and 0.7 Å of both atoms' shortest: Y–O 6.5 per nm² at 2.24–2.42 Å, O–La 6.5 per nm² at 2.25–2.99 Å", "structure": {"cell_A": [[7.012, 0.0, 0.0], [-2.962, 8.794, 0.0], [0.0, 0.0, 50.4]], "symbols": "O La O O La Si O O O O Si La O O La O O La O O La Si O O O O Si La O O La O O La O O La Si O O O O Si La O O La O O La O O La Si O O O O Si La O O La O O La O O La Si O O O O Si La O O La O O O Y O Y Ge O O O O Ge Y O Y O O O O Y O Y Ge O O O O Ge Y O Y O O O O Y O Y Ge O O O O Ge Y O Y O O O O Y O Y Ge O O O O Ge Y O Y O O O O Y O Y Ge O O O O Ge Y O Y O O", "substrate_atoms": 80, "positions_from_the_learned_potential_A": [[-0.28, 3.74, 6.84], [0.92, 5.48, 7.89], [-0.18, 1.08, 7.63], [1.03, 7.81, 7.64], [-1.1, 8.63, 7.68], [-0.38, 2.65, 7.99], [-1.25, 6.3, 8.07], [3.27, 5.42, 8.42], [0.81, 3.13, 9.05], [5.29, 2.62, 8.99], [4.55, 6.11, 9.14], [5.16, 0.14, 9.32], [2.8, 0.94, 9.44], [4.35, 7.7, 9.55], [3.1, 3.39, 9.83], [4.91, 5.21, 10.44], [1.33, 5.25, 10.48], [-0.47, 3.4, 11.2], [0.95, 7.77, 11.34], [6.35, 1.0, 11.36], [1.57, 0.08, 11.38], [1.12, 6.2, 11.76], [1.72, 2.57, 11.81], [4.19, 3.19, 12.08], [-0.13, 5.59, 12.62], [2.35, 6.22, 12.87], [2.91, 2.63, 12.92], [2.44, 8.69, 13.27], [-2.3, 7.8, 13.28], [3.11, 1.05, 13.33], [4.55, 5.37, 13.49], [2.68, 3.58, 14.19], [-0.83, 3.58, 14.23], [1.04, 5.37, 14.93], [6.62, 1.05, 15.09], [1.2, 7.8, 15.14], [-1.06, 8.69, 15.15], [-0.59, 2.63, 15.5], [-1.16, 6.22, 15.56], [3.38, 5.59, 15.81], [0.67, 3.2, 16.37], [5.21, 2.58, 16.62], [4.64, 6.17, 16.67], [5.11, 0.1, 17.02], [2.85, 0.99, 17.03], [-2.57, 7.74, 17.08], [3.01, 3.42, 17.24], [4.88, 5.21, 17.94], [1.37, 5.21, 17.98], [-0.5, 3.42, 18.68], [0.94, 7.74, 18.84], [6.35, 0.99, 18.89], [1.61, 0.1, 18.9], [1.13, 6.17, 19.25], [1.7, 2.58, 19.31], [4.18, 3.2, 19.56], [-0.12, 5.56, 20.12], [2.35, 6.24, 20.35], [2.91, 2.62, 20.41], [2.47, 8.75, 20.81], [-2.29, 7.8, 20.8], [3.11, 1.06, 20.85], [4.55, 5.38, 20.97], [2.63, 3.59, 21.65], [-1.05, 3.55, 21.87], [1.04, 5.48, 22.47], [-0.36, 1.11, 22.69], [1.24, 7.85, 22.6], [-1.08, 8.64, 22.76], [-0.59, 2.67, 23.14], [-1.11, 6.16, 23.1], [3.46, 5.47, 23.26], [0.72, 3.37, 23.81], [5.33, 2.53, 24.37], [4.65, 6.13, 24.17], [2.27, 8.7, 24.58], [2.89, 0.82, 24.66], [4.39, 7.71, 24.38], [3.01, 3.21, 24.21], [4.86, 5.29, 25.54], [3.74, 5.18, 43.56], [4.16, 1.29, 42.85], [2.01, 0.78, 42.5], [2.13, 3.0, 42.34], [4.32, 3.46, 42.3], [3.47, 6.33, 42.32], [-0.5, 4.32, 42.04], [-2.38, 7.7, 42.38], [0.13, 1.57, 41.51], [4.14, 5.48, 40.88], [0.7, 3.24, 41.37], [-0.68, 6.39, 41.25], [1.9, 6.86, 41.7], [5.24, 0.34, 41.25], [-0.07, 8.58, 40.86], [4.75, 2.37, 40.31], [1.29, 3.78, 39.81], [-0.11, 6.33, 39.23], [2.33, 5.74, 39.08], [2.16, 8.33, 38.95], [-0.11, 8.52, 38.64], [4.5, 2.8, 38.65], [0.76, 0.63, 38.5], [3.92, 4.38, 38.31], [4.07, 6.81, 37.97], [3.28, 1.78, 37.94], [3.55, 8.44, 37.81], [1.21, 2.71, 37.8], [5.94, 2.9, 37.61], [-1.19, 5.45, 37.49], [1.18, 4.91, 37.26], [-0.45, 7.5, 36.67], [6.12, 0.13, 36.2], [1.04, 2.61, 35.62], [5.63, 2.18, 35.38], [-0.93, 4.66, 35.25], [1.46, 4.81, 35.08], [-0.01, 7.94, 35.05], [3.53, 5.9, 34.94], [3.77, 0.68, 34.8], [3.86, 3.29, 34.43], [1.14, 6.86, 34.29], [4.67, 4.82, 34.18], [3.2, 7.94, 34.15], [-1.42, 8.1, 33.98], [1.99, 1.78, 33.85], [-0.43, 1.35, 33.61], [1.5, 3.84, 33.03], [5.11, 5.26, 32.56], [3.48, 7.85, 31.98], [-1.16, 7.31, 31.74], [1.67, 1.07, 31.62], [6.41, 1.25, 31.43], [1.11, 4.32, 31.42], [4.33, 2.18, 31.29], [0.6, 5.97, 31.29], [0.59, 8.32, 30.6], [-0.09, 3.33, 30.61], [3.09, 1.19, 30.54], [4.81, 4.27, 30.52], [2.54, 4.48, 30.38], [2.4, 6.99, 30.25], [4.77, 6.46, 29.94], [6.04, 0.27, 29.45], [2.62, 1.72, 28.96], [4.56, 4.16, 28.34], [2.09, 3.77, 28.21], [2.49, 6.18, 27.97], [-2.04, 6.33, 27.75], [6.4, 0.72, 27.83], [-0.04, 7.5, 27.41], [0.32, 2.19, 27.48], [0.19, 4.84, 27.28], [-2.51, 8.37, 27.06], [1.09, 6.3, 26.84], [2.48, 0.8, 26.86], [4.95, 0.99, 26.86], [5.53, 3.33, 26.59], [3.02, 3.0, 26.43], [1.56, 6.47, 25.19]], "relaxed_positions_A": [[-0.28, 3.74, 6.84], [0.92, 5.48, 7.89], [-0.18, 1.08, 7.63], [1.03, 7.81, 7.64], [-1.1, 8.63, 7.68], [-0.38, 2.65, 7.99], [-1.25, 6.3, 8.07], [3.27, 5.42, 8.42], [0.81, 3.13, 9.05], [5.29, 2.62, 8.99], [4.55, 6.11, 9.14], [5.16, 0.14, 9.32], [2.8, 0.94, 9.44], [4.35, 7.7, 9.55], [3.1, 3.39, 9.83], [4.91, 5.21, 10.44], [1.33, 5.25, 10.48], [-0.47, 3.4, 11.2], [0.95, 7.77, 11.34], [6.35, 1.0, 11.36], [1.57, 0.08, 11.38], [1.12, 6.2, 11.76], [1.72, 2.57, 11.81], [4.19, 3.19, 12.08], [-0.13, 5.59, 12.62], [2.35, 6.22, 12.87], [2.91, 2.63, 12.92], [2.44, 8.69, 13.27], [-2.3, 7.8, 13.28], [3.11, 1.05, 13.33], [4.55, 5.37, 13.49], [2.68, 3.58, 14.19], [-0.83, 3.58, 14.23], [1.04, 5.37, 14.93], [6.62, 1.05, 15.09], [1.2, 7.8, 15.14], [-1.06, 8.69, 15.15], [-0.59, 2.63, 15.5], [-1.16, 6.22, 15.56], [3.38, 5.59, 15.81], [0.67, 3.2, 16.37], [5.21, 2.58, 16.62], [4.64, 6.17, 16.67], [5.11, 0.1, 17.02], [2.85, 0.99, 17.03], [-2.57, 7.74, 17.08], [3.01, 3.42, 17.24], [4.88, 5.21, 17.94], [1.37, 5.21, 17.98], [-0.5, 3.42, 18.68], [0.94, 7.74, 18.84], [6.35, 0.99, 18.89], [1.61, 0.1, 18.9], [1.13, 6.17, 19.25], [1.7, 2.58, 19.31], [4.18, 3.2, 19.56], [-0.12, 5.56, 20.13], [2.35, 6.24, 20.37], [2.91, 2.62, 20.41], [2.46, 8.74, 20.8], [-2.29, 7.81, 20.81], [3.11, 1.06, 20.87], [4.55, 5.38, 20.97], [2.64, 3.59, 21.66], [-1.03, 3.56, 21.88], [1.03, 5.47, 22.46], [-0.36, 1.1, 22.69], [1.24, 7.85, 22.61], [-1.09, 8.63, 22.75], [-0.58, 2.67, 23.14], [-1.13, 6.17, 23.1], [3.45, 5.48, 23.27], [0.73, 3.36, 23.83], [5.34, 2.52, 24.37], [4.64, 6.14, 24.18], [2.26, 8.7, 24.57], [2.89, 0.83, 24.65], [4.39, 7.71, 24.41], [3.03, 3.21, 24.2], [4.85, 5.3, 25.55], [3.73, 5.18, 43.56], [4.15, 1.29, 42.84], [2.0, 0.78, 42.49], [2.12, 3.0, 42.34], [4.3, 3.45, 42.29], [3.45, 6.33, 42.32], [-0.51, 4.31, 42.04], [-2.39, 7.7, 42.37], [0.12, 1.57, 41.51], [4.13, 5.48, 40.87], [0.69, 3.23, 41.36], [-0.7, 6.38, 41.25], [1.88, 6.86, 41.69], [5.23, 0.33, 41.25], [-0.08, 8.58, 40.86], [4.74, 2.37, 40.3], [1.27, 3.78, 39.81], [-0.12, 6.32, 39.23], [2.32, 5.74, 39.08], [2.15, 8.32, 38.95], [-0.13, 8.52, 38.64], [4.49, 2.8, 38.65], [0.75, 0.63, 38.49], [3.91, 4.38, 38.3], [4.06, 6.8, 37.97], [3.27, 1.78, 37.94], [3.54, 8.43, 37.81], [1.2, 2.71, 37.8], [5.93, 2.9, 37.61], [-1.2, 5.45, 37.49], [1.17, 4.91, 37.25], [-0.47, 7.5, 36.66], [6.1, 0.13, 36.2], [1.03, 2.61, 35.61], [5.62, 2.18, 35.38], [-0.94, 4.66, 35.25], [1.45, 4.81, 35.08], [-0.02, 7.94, 35.04], [3.52, 5.89, 34.94], [3.75, 0.68, 34.79], [3.84, 3.28, 34.43], [1.12, 6.86, 34.29], [4.66, 4.82, 34.18], [3.18, 7.94, 34.15], [-1.43, 8.1, 33.97], [1.98, 1.78, 33.84], [-0.44, 1.35, 33.61], [1.49, 3.84, 33.03], [5.1, 5.26, 32.56], [3.47, 7.85, 31.97], [-1.18, 7.31, 31.73], [1.66, 1.06, 31.62], [6.4, 1.25, 31.43], [1.1, 4.32, 31.42], [4.32, 2.18, 31.29], [0.57, 5.96, 31.27], [0.6, 8.32, 30.64], [-0.1, 3.32, 30.62], [3.08, 1.19, 30.53], [4.81, 4.27, 30.51], [2.54, 4.47, 30.38], [2.39, 6.99, 30.24], [4.76, 6.46, 29.94], [6.02, 0.27, 29.46], [2.61, 1.71, 28.96], [4.55, 4.17, 28.34], [2.08, 3.77, 28.21], [2.48, 6.17, 27.99], [-2.04, 6.33, 27.74], [6.39, 0.72, 27.83], [-0.05, 7.51, 27.43], [0.3, 2.2, 27.49], [0.19, 4.85, 27.28], [-2.51, 8.38, 27.08], [1.09, 6.32, 26.86], [2.47, 0.81, 26.85], [4.94, 0.99, 26.86], [5.53, 3.33, 26.58], [3.02, 3.0, 26.44], [1.56, 6.5, 25.21]], "largest_force_eV_per_A": 0.009}, "run_times": ["structure search with the learned potential PET-MAD and D3 (160 atoms): 555 s on 16 vCPUs (AMD EPYC).", "r²SCAN+rVV10 potentials and edges of a bulk crystal in our DFT code, 2 runs (32 atoms): 19 to 24 s each on 16 vCPUs (Intel Xeon).", "HSE06 band edges of a bulk crystal in our DFT code, 2 runs (32 atoms): 8 to 12 s each on 60 vCPUs (AMD EPYC).", "r²SCAN+rVV10 relaxation of a slab in our DFT code, 3 runs (80 to 160 atoms): 70 to 482 s each on 16 vCPUs (AMD EPYC).", "r²SCAN+rVV10 single point of a slab in our DFT code, 3 runs (80 to 160 atoms): 63 to 240 s each on 16 vCPUs (AMD EPYC)."]}